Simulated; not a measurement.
{"property": "segregation of a dopant, solute or vacancy to a planar fault", "host": "Ru", "host_structure": "hcp", "fault": "coherent twin boundary on (1 0 -1 2)", "guest": "Se on a site of Ru", "series": ["Guests on sites of Ru at the coherent twin boundary on (1 0 -1 2) in hcp Ru"], "definition": "A segregation energy is that of the cell with the guest at a site, less that with it at the reference, 8.2 Å from the fault's middle. A negative one means that the fault binds the guest. The crystal is mirrored across the boundary.", "method": "r²SCAN, with plane waves and PAW, in a fixed periodic cell of 264 sites, in which the faults lie 17 Å apart and the guest 10.3 Å from its images. The learned potential PET-MAD, which knows no charge, relaxed 15 starts, with the guest or its neighbours pushed off each site. r²SCAN relaxed every atom, from each ideal site, keeping each start's symmetry. The plane waves faded out smoothly about a cutoff of 450 eV, with Gaussian smearing of 0.2 eV, and energies are taken to zero width. It was relaxed on 3×3×1 k-points, and its energy is on 6×6×2. The DFT code's search for lower electronic states ran on each final structure, on the coarser mesh, and included magnetic ones. PBEsol and RPBE repeated the main sites as single points on r²SCAN's structures, at 360 and 360 eV. The structures were scaled by 0.996 for PBEsol and 1.011 for RPBE, which brings the pure host to that functional's own volume. There is no spin–orbit coupling, and no vibration or temperature. Neighbours are listed out to 3.22 Å, or to 1.22 times the nearest one's distance if that is more.", "known_errors": "These segregation energies haven't been checked against measurements. Wider or longer cells, or denser k-meshes, moved the energies of ten substitutional solutes in nonmagnetic elemental metals by 0.005 eV (5%) on average, and at most by 0.02. Larger cells weren't tried in compounds. A search with three times the starts and no symmetry changed one of 13 cases drawn at random, none of them an interstitial, by over 0.01 eV. That was Ni in TiN, by 0.06, which can leave its site in several directions. A metal's expansion is an estimate, corrected by the finer mesh's stress and a guessed stiffness, and can differ by 0.05 Å from its relaxed structure's.", "doubts": ["Some of these results are doubtful; see the notes after them."], "segregation_energy_on_the_tighter_site_in_the_fault's_middle_plane_eV": {"r2SCAN": -1.142, "PBEsol": -1.153, "RPBE": -1.021}, "agreement": "The methods agree on the sign. They span 0.132, or 12% of their mean size.", "sites": [{"height_ang": 0.0, "segregation_energy_eV": {"r2SCAN": -1.142, "PBEsol": -1.153, "RPBE": -1.021}, "r2SCAN": {"without_the_guest": {"neighbours_ang": "4 Ru at 2.530, 1 Ru at 2.589, 4 Ru at 2.641, 2 Ru at 2.704", "bader_charge_e": -0.01}, "neighbours_ang": "4 Ru at 2.508, 4 Ru at 2.634, 1 Ru at 2.679, 2 Ru at 2.837", "move_off_the_site_ang": 0.03, "bader_charge_e": -0.34, "segregation_on_the_coarser_mesh_eV": -1.117}}, {"height_ang": 0.0, "segregation_energy_eV": {"r2SCAN": -0.401, "PBEsol": -0.359, "RPBE": -0.399}, "r2SCAN": {"without_the_guest": {"neighbours_ang": "1 Ru at 2.589, 4 Ru at 2.669, 2 Ru at 2.704, 4 Ru at 2.928, 2 Ru at 2.934", "bader_charge_e": 0.01}, "neighbours_ang": "4 Ru at 2.585, 2 Ru at 2.739, 1 Ru at 2.750, 2 Ru at 3.005, 4 Ru at 3.165", "move_off_the_site_ang": 0.27, "bader_charge_e": -0.32, "segregation_on_the_coarser_mesh_eV": -0.377}}, {"height_ang": -1.31, "segregation_energy_eV": {"r2SCAN": -0.383}, "r2SCAN": {"without_the_guest": {"neighbours_ang": "1 Ru at 2.619, 2 Ru at 2.641, 2 Ru at 2.647, 2 Ru at 2.669, 2 Ru at 2.704, 2 Ru at 2.715, 1 Ru at 2.802", "bader_charge_e": -0.01}, "neighbours_ang": "2 Ru at 2.526, 1 Ru at 2.585, 2 Ru at 2.591, 2 Ru at 2.736, 2 Ru at 2.804, 2 Ru at 3.008", "move_off_the_site_ang": 0.35, "bader_charge_e": -0.34, "segregation_on_the_coarser_mesh_eV": -0.381}}, {"height_ang": -7.66, "segregation_energy_eV": {"r2SCAN": 0.06}, "r2SCAN": {"without_the_guest": {"neighbours_ang": "3 Ru at 2.635, 2 Ru at 2.644, 1 Ru at 2.652, 4 Ru at 2.704, 2 Ru at 2.709", "bader_charge_e": 0.0}, "neighbours_ang": "2 Ru at 2.667, 3 Ru at 2.678, 1 Ru at 2.704, 2 Ru at 2.746, 2 Ru at 2.752, 2 Ru at 2.763", "move_off_the_site_ang": 0.01, "bader_charge_e": -0.34, "segregation_on_the_coarser_mesh_eV": 0.062}}, {"height_ang": -8.18, "role": "the reference", "stands_at_eV": 0.0, "r2SCAN": {"without_the_guest": {"neighbours_ang": "4 Ru at 2.637, 2 Ru at 2.654, 2 Ru at 2.697, 2 Ru at 2.704, 2 Ru at 2.709", "bader_charge_e": 0.0}, "neighbours_ang": "1 Ru at 2.651, 2 Ru at 2.659, 1 Ru at 2.695, 2 Ru at 2.711, 2 Ru at 2.743, 2 Ru at 2.755, 2 Ru at 2.765", "move_off_the_site_ang": 0.03, "bader_charge_e": -0.34}}], "relaxation_volume_at_the_reference_from_the_cell's_pressure_r2SCAN_ang3": 2.6, "clean_fault_r2SCAN": {"energy_mJ_per_m2": 981, "expansion_along_the_normal_ang": 0.09, "volume_for_each_site_ang3": 13.57}, "perfect_crystal_r2SCAN": {"space_group": "P6_3/mmc (194)", "unstrained_cell_to_which_the_indices_refer": {"a_ang": 2.704, "b_ang": 2.704, "c_ang": 4.263, "alpha": 90.0, "beta": 90.0, "gamma": 120.0}, "bulk_modulus_at_fixed_shape_and_sites_GPa": 338}, "structures_r2SCAN": {"about": "The atoms are those nearest the guest, in Å from it, with z along the fault's normal.", "cell_ang": [[8.113, -6.333, 0.0], [8.113, 6.333, 0.0], [0.0, 0.0, 34.85]], "at_a_height_of_0.0_ang": ["Se 0.000 0.000 0.000", "Ru -1.358 -0.894 -1.910", "Ru -1.358 -0.894 1.910", "Ru 1.358 -0.894 -1.910", "Ru 1.358 -0.894 1.910", "Ru -1.366 1.821 -1.324", "Ru -1.366 1.821 1.324", "Ru 1.366 1.821 -1.324", "Ru 1.366 1.821 1.324", "Ru 0.000 -2.679 0.000", "Ru 2.836 -0.025 0.000", "Ru -2.836 -0.025 0.000", "Ru 0.000 0.843 -3.435", "Ru 0.000 0.843 3.435", "Ru 0.000 3.719 0.000", "Ru 2.693 -2.616 0.000", "Ru -2.693 -2.616 0.000", "Ru 0.000 -2.895 -2.896", "Ru 0.000 -2.895 2.896", "Ru -2.704 0.844 -3.447", "Ru -2.704 0.844 3.447", "Ru 2.704 0.844 -3.447", "Ru 2.704 0.844 3.447", "Ru 0.000 3.429 -2.919", "Ru 0.000 3.429 2.919", "Ru -2.708 3.719 0.000", "Ru 2.708 3.719 0.000", "Ru 4.072 -0.923 -1.970", "Ru 4.072 -0.923 1.970", "Ru -4.072 -0.923 -1.970"], "at_the_reference": ["Se 0.000 0.000 0.000", "Ru 0.000 2.602 0.507", "Ru -1.371 0.860 2.110", "Ru 1.371 0.860 2.110", "Ru 0.000 -0.301 -2.678", "Ru 1.368 -2.060 -1.112", "Ru -1.368 -2.060 -1.112", "Ru 1.368 -1.788 1.567", "Ru -1.368 -1.788 1.567", "Ru 2.755 -0.007 -0.030", "Ru -2.755 -0.007 -0.030", "Ru -1.387 1.745 -1.637", "Ru 1.387 1.745 -1.637", "Ru 0.000 -0.880 3.628", "Ru -2.703 2.574 0.499", "Ru 2.703 2.574 0.499", "Ru 0.000 -3.764 0.495", "Ru 2.702 -0.297 -2.650", "Ru -2.702 -0.297 -2.650", "Ru 0.000 2.850 3.127", "Ru 0.000 -2.879 -3.181", "Ru 2.708 -0.881 3.637", "Ru -2.708 -0.881 3.637", "Ru -4.061 0.846 2.087", "Ru 4.061 0.846 2.087", "Ru -1.351 4.311 -1.087", "Ru 1.351 4.311 -1.087", "Ru 2.707 -3.766 0.495", "Ru -2.707 -3.766 0.495", "Ru 4.060 -2.037 -1.095"]}, "notes_on_the_results": {"doubts": ["The two farthest sites differ by 0.060 eV, or 5% of the largest energy near the fault, so the reference is that uncertain."]}, "run_times": ["r²SCAN relaxation of the perfect crystal, in the DFT code (2 atoms): 19 s on 8 vCPUs (AMD EPYC).", "a search of a boundary's structures on the learned potential PET-MAD (44 atoms): 78 s on 16 vCPUs (AMD EPYC).", "r²SCAN relaxation of a fault, with single points of it and of the perfect crystal, in the DFT code (44 atoms): 1,285 s on 16 vCPUs (AMD EPYC).", "a search of a guest's sites and forms on the learned potential PET-MAD (264 atoms): 149 s on 16 vCPUs (AMD EPYC).", "r²SCAN runs of the wide cell without a guest, in the DFT code, 2 runs (264 atoms): 581 to 813 s each on 16 vCPUs (AMD EPYC, Intel Xeon).", "r²SCAN relaxation and single point of a guest at one site, in the DFT code, 5 runs (264 atoms): 171 to 207 s each on one H200.", "PBEsol search for the perfect crystal's volume, in the DFT code (2 atoms): 7 s on 8 vCPUs (AMD EPYC).", "PBEsol single points on r²SCAN's structures, in the DFT code, 3 runs (264 atoms): 2,255 to 3,526 s each on 32 vCPUs (AMD EPYC).", "RPBE search for the perfect crystal's volume, in the DFT code (2 atoms): 9 s on 8 vCPUs (AMD EPYC).", "RPBE single points on r²SCAN's structures, in the DFT code, 3 runs (264 atoms): 2,352 to 2,428 s each on 32 vCPUs (AMD EPYC)."]}